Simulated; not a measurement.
{"material": "Pm-3m VTc(111) on P4/mmm TlAlF₄(001)", "family": "metals on semiconductors and insulators", "design": {"substrate": "TlAlF4", "film": "VTc", "fit": 1}, "method": "One abrupt interface between two stoichiometric slabs in vacuum, at 0 K, with the film strained to the substrate. Indices are on the axes of each space group's standard setting. Each crystal was relaxed beforehand in r²SCAN+rVV10 in VASP. The learned potential PET-MAD ranked its faces and endings, and with D3 chose the arrangement, and but for magnetic metals and some other magnets set the film's thinning and inner displacements and each slab's far face, which DFT holds as they are. r²SCAN+rVV10 in our DFT code (PAW, 480 eV, dipole correction) relaxed up to 6 Å on each side of the interface, and the same atoms of each slab alone, for up to three pairs of endings. The values are those of the pair with the highest work of separation less the cost of its two cuts, which is the potential's less what the bare slabs gain in DFT. Band edges are those of the unstrained bulk crystals in HSE06, plus any spin–orbit shift from r²SCAN in VASP, lined up by the atoms' potentials in each slab's middle, and followed to the interface along any field there.", "check_against_measurements": {"summary": "The barriers were compared with published measurements on 249 pairs, whatever face was measured and with a pair's two barriers related by its measured gap, and were 0.45 eV off for electrons and 0.53 for holes (root mean square), with the largest misses on wide gaps. Their differences between two substrates under one metal beat predicting none, though for electrons only narrowly without the gaps of over 5 eV, but those between two metals on one substrate didn't: they were 0.44 eV off against 0.38, though 70% of those measured at 0.2 eV or more had the right sign. The works were compared with those of 62 pairs, mostly from liquid drops on ceramics or glass and then raised by 28% (the median by which the solid metals' calculated surface energies exceed their liquids' measured surface tensions), and were 0.76 J/m² too high on average, most of all on nitrides, SiC and diamond, and their differences were worse than predicting none (1.04 against 0.54 J/m²). The dipole is unchecked. Where two metals' barriers were calculated to differ by 0.65 eV or more, the measured difference was typically a third of that, so a ranking of metals is the calculation's, and may not hold in real contacts. The 25 electron barriers that were calculated at 0.6 eV or less, with 1.5 eV or more for holes, were 0.5 eV too low on average. About a fifth of the library was added after this comparison: most of its magnets, ordered alloys and semimetals, every crystal of over 24 atoms, and those with Pr, Nd or a noble gas. Eleven electron barriers with those metals, seven of them Cr's, were then 0.77 eV off, or 0.43 without Cr on BN, which was 2.2 eV too low. Three more were stopped unfinished.", "properties": {"electron barrier": {"bar": "missed, with an error in a change of substrate of 0.63 eV, against a bar of 0.40 and 1.31 for predicting no change", "least_change_taken_as_resolved": "0.65 eV"}, "hole barrier": {"bar": "missed, with an error in a change of substrate of 0.80 eV, against a bar of 0.40 and 1.71 for predicting no change", "least_change_taken_as_resolved": "0.8 eV"}}, "failed": {"a barrier's change between two metals on one substrate": "an error of 0.44 eV, against a bar of 0.40 and 0.38 for predicting no change", "work of separation": "an error in a change of 1.04 J/m², against a bar of 0.45 and 0.54 for predicting no change"}}, "known_limit": "Against measurements of liquid metals on crystals with a gap, this method's works of separation did worse than predicting no change. They are those of ideal, clean faces, and can be many times the measured ones, above all on diamond, SiC and nitrides.", "warnings": ["TlAlF₄'s bare levels, and so the dipole, are those of its partly filled plane, and may be far from a real surface's.", "Nothing tests whether the two crystals would react, or whether this interface could be grown. Other faces, endings or oxygen contents can give very different values."], "caution": "Some of these results are doubtful; see the notes after them.", "substrate": {"formula": "TlAlF4", "space_group": "P4/mmm", "lattice_lengths_A": [3.623, 3.623, 6.263], "face": "(001)", "cells_in_the_ending": 2, "outer_planes_before_relaxing": "Tl, F₂ at 1.4 Å", "hse06_gap_eV": 5.26, "r2scan_rvv10_gap_without_spin_orbit_coupling_eV": 4.67, "spin_orbit_coupling_included": true, "bare_ionisation_energy_eV": 6.83, "bare_electron_affinity_eV": 1.57}, "film": {"formula": "VTc", "space_group": "Pm-3m", "lattice_lengths_A": [3.003, 3.003, 3.003], "face": "(111)", "cells_in_the_ending": 1, "outer_planes_before_relaxing": "V, Tc at 0.9 Å, V at 1.7 Å, Tc at 2.6 Å", "note": "The lattice lengths are the unstrained crystal's, and the bare levels the strained film's.", "bare_work_function_eV": 4.01}, "fit": "5 cells of VTc(111) on 6 of TlAlF₄(001), with [1-21] along [010], in 78.8 Å² and 178 atoms; the film is strained by +2.4% and −1.5% in the plane and −0.2% along its normal", "values": {"electron_barrier_eV": 1.24, "hole_barrier_eV": 4.03, "work_of_separation_J_per_m2": 0.94, "shortest_distance_across_A": 1.98, "interface_dipole_eV": 1.2}, "standard_errors": {}, "definitions": {"electron_barrier_eV": "The substrate's conduction edge less the Fermi level.", "hole_barrier_eV": "The Fermi level less the substrate's valence edge.", "work_of_separation_J_per_m2": "The energy to part the interface into two relaxed slabs, with the film still strained.", "shortest_distance_across_A": "The shortest distance between an atom of the substrate and one of the film.", "interface_dipole_eV": "How far joining raises the film's levels against the substrate's, from where a common vacuum level puts them."}, "search": ["the learned potential PET-MAD, with D3's dispersion, relaxed 32 placings of 2 pairs of endings, and has a work of separation of 0.79 J/m² for this one", "TlAlF₄(001) is made neutral by a partly filled outer plane, and ends, before relaxing and in 2 cells of its face, in Tl, F₂ at 1.4 Å", "VTc ends, before relaxing and in one cell of its face, in V, Tc at 0.9 Å, V at 1.7 Å, Tc at 2.6 Å"], "other_endings": ["in the same DFT with VTc ending in Tc, V at 0.9 Å, Tc at 1.7 Å, V at 2.6 Å, which ranks 0.05 J/m² behind: electron barrier 1.83 eV, hole barrier 3.43 eV, dipole +0.79 eV and work of separation 0.89 J/m² (its joined cell's furthest atom, of Tl, moved 1.63 Å; less sure, for a rearranged joined cell)"], "bonding": "shortest distance across 1.98 Å (V–F, the film's atom first); contacts within 1.17 times their covalent radii and 0.7 Å of both atoms' shortest: V–F 5.1 per nm² at 1.98–2.15 Å, V–Tl 12.7 per nm² at 2.69–2.87 Å, Tc–Tl 11.4 per nm² at 2.86–3.32 Å", "structure": {"cell_A": [[0.0, 7.246, 0.0], [-10.869, -3.623, 0.0], [0.0, 0.0, 43.2]], "symbols": "Tl F F Al F F Al F F F F Tl Tl F F Al F F Al F F F F Tl Tl F F Al F F Al F F F F Tl Tl F F Al F F Al F F F F Tl Tl F F Al F F Al F F F F Tl Tl F F Al F F Al F F F F Tl Tl F F Al F F Al F F F F Tl Tl F F Al F F Al F F F F Tl Tl F F Al F F Al F F F F Tl Tc V Tc V Tc V Tc V Tc V Tc V Tc V Tc V Tc V Tc V Tc V Tc V Tc V Tc V Tc V Tc V Tc V Tc V Tc V Tc V Tc V Tc V Tc V Tc V Tc V Tc V Tc V Tc V Tc V Tc V Tc V Tc V Tc V Tc V Tc V", "substrate_atoms": 108, "positions_from_the_learned_potential_A": [[-7.24, 0.0, 6.56], [-9.06, -1.8, 7.45], [-9.05, 1.79, 7.45], [-9.06, -1.81, 9.21], [-7.24, -1.49, 9.2], [-5.73, 3.62, 9.25], [-9.06, 1.81, 9.21], [-7.24, 1.49, 9.22], [-8.77, 3.62, 9.21], [-9.04, -1.82, 10.98], [-9.06, 1.83, 10.98], [-7.25, -0.0, 12.35], [-7.25, 3.62, 12.35], [-9.06, -1.81, 13.71], [-9.06, 1.81, 13.71], [-9.06, -1.81, 15.48], [-7.25, -1.81, 15.48], [-5.43, 3.62, 15.48], [-9.06, 1.81, 15.48], [-7.25, 1.81, 15.48], [-9.06, 3.62, 15.48], [-9.06, -1.81, 17.25], [-9.06, 1.81, 17.25], [-7.25, -0.0, 18.61], [-7.25, 3.62, 18.61], [-8.94, -1.48, 20.07], [-9.32, 1.64, 19.9], [-9.07, -1.79, 21.8], [-7.22, -1.67, 22.09], [-5.62, 3.58, 21.92], [-9.01, 1.86, 21.59], [-7.24, 1.62, 21.18], [-8.87, 3.69, 21.36], [-9.33, -2.11, 23.58], [-8.62, 2.18, 23.24], [-7.05, 3.96, 24.63], [-10.86, -3.62, 6.56], [-1.82, 5.45, 7.45], [-1.81, 1.79, 7.45], [-1.81, 5.43, 9.21], [-10.87, 2.13, 9.2], [-9.36, 0.0, 9.25], [-1.81, 1.81, 9.21], [-10.87, -2.13, 9.22], [-1.52, 3.62, 9.21], [-1.8, 5.42, 10.98], [-1.81, 1.83, 10.98], [0.0, 0.0, 12.35], [0.0, 3.62, 12.35], [-1.81, 5.43, 13.71], [-1.81, 1.81, 13.71], [-1.81, 5.43, 15.48], [0.0, 5.43, 15.48], [-9.06, 0.0, 15.48], [-1.81, 1.81, 15.48], [0.0, 1.81, 15.48], [-1.81, 3.62, 15.48], [-1.81, 5.43, 17.25], [-1.81, 1.81, 17.25], [0.0, 0.0, 18.61], [0.0, 3.62, 18.61], [-1.68, 5.53, 20.15], [-2.06, 1.77, 20.2], [-1.72, 5.45, 21.91], [-10.78, 2.03, 21.94], [-9.18, 0.04, 22.05], [-1.85, 1.82, 21.93], [-0.03, 1.67, 21.71], [-1.6, 3.63, 21.93], [-1.52, 5.38, 23.79], [-1.76, 1.9, 23.78], [-9.32, 0.55, 24.83], [-3.62, 3.62, 6.56], [-5.44, 1.82, 7.45], [-5.43, 5.41, 7.45], [-5.43, 1.81, 9.21], [-3.62, 2.13, 9.2], [-2.11, 0.0, 9.25], [-5.43, 5.43, 9.21], [-3.62, 5.12, 9.22], [-5.14, 0.0, 9.21], [-5.42, 1.8, 10.98], [-5.44, -1.8, 10.98], [-3.62, 3.62, 12.35], [-3.62, 0.0, 12.35], [-5.43, 1.81, 13.71], [-5.43, 5.43, 13.71], [-5.43, 1.81, 15.48], [-3.62, 1.81, 15.48], [-1.81, 0.0, 15.48], [-5.43, 5.43, 15.48], [-3.62, 5.43, 15.48], [-5.43, 0.0, 15.48], [-5.43, 1.81, 17.25], [-5.43, 5.43, 17.25], [-3.62, 3.62, 18.61], [-3.62, 0.0, 18.61], [-5.1, 1.9, 20.0], [-5.5, 5.3, 20.09], [-5.46, 1.77, 21.69], [-3.69, 1.95, 22.18], [-1.97, 0.0, 22.1], [-5.36, 5.39, 21.83], [-3.53, 5.23, 21.82], [-5.2, -0.06, 21.68], [-6.06, 1.54, 23.33], [-5.09, 5.42, 23.63], [-4.51, 0.63, 24.82], [-9.19, 3.04, 36.64], [-7.02, 1.82, 35.92], [-7.02, 4.23, 35.15], [-9.19, 3.02, 34.32], [-7.02, 1.8, 33.42], [-7.02, 4.21, 32.58], [-9.19, 2.99, 31.71], [-7.02, 1.77, 30.88], [-7.02, 4.18, 29.98], [-9.22, 2.98, 29.15], [-7.02, 1.73, 28.3], [-7.03, 4.16, 27.47], [-9.25, 2.93, 26.62], [-6.97, 1.62, 25.97], [-2.67, -0.58, 36.64], [-0.5, 5.44, 35.92], [-0.5, 0.61, 35.15], [-2.67, -0.6, 34.32], [-0.5, 5.43, 33.42], [-0.5, 0.59, 32.58], [-2.67, -0.63, 31.71], [-0.51, 5.4, 30.86], [-0.5, 0.56, 29.98], [-2.66, -0.66, 29.16], [-0.52, 5.38, 28.28], [-0.5, 0.51, 27.38], [-2.66, -0.66, 26.62], [-0.85, 5.43, 25.64], [-0.5, 3.04, 36.64], [-9.19, -1.8, 35.92], [-9.19, 0.61, 35.15], [-0.5, 3.02, 34.32], [-9.19, -1.82, 33.42], [-9.19, 0.59, 32.58], [-0.5, 2.99, 31.71], [-9.2, -1.86, 30.87], [-9.2, 0.55, 29.99], [-0.51, 2.96, 29.17], [-9.2, -1.88, 28.27], [-9.2, 0.52, 27.54], [-0.48, 2.98, 26.63], [-9.34, -2.06, 25.73], [-7.02, -0.58, 36.64], [-4.85, 5.44, 35.92], [-4.85, 0.61, 35.15], [-7.02, -0.6, 34.32], [-4.85, 5.43, 33.42], [-4.85, 0.59, 32.58], [-7.02, -0.63, 31.71], [-4.84, 5.39, 30.87], [-4.84, 0.56, 30.0], [-7.02, -0.68, 29.15], [-4.84, 5.37, 28.27], [-4.83, 0.52, 27.55], [-7.02, -0.75, 26.58], [-4.78, 5.26, 25.78], [-4.85, 3.04, 36.64], [-2.67, 1.82, 35.92], [-2.67, 4.23, 35.15], [-4.85, 3.02, 34.32], [-2.67, 1.8, 33.42], [-2.67, 4.21, 32.58], [-4.85, 2.99, 31.71], [-2.67, 1.77, 30.86], [-2.68, 4.18, 29.98], [-4.82, 2.98, 29.16], [-2.65, 1.76, 28.27], [-2.68, 4.15, 27.38], [-4.78, 2.96, 26.61], [-2.28, 1.89, 25.67]], "relaxed_positions_A": [[-7.24, 0.0, 6.56], [-9.06, -1.8, 7.45], [-9.05, 1.79, 7.45], [-9.06, -1.81, 9.21], [-7.24, -1.49, 9.2], [-5.73, 3.62, 9.25], [-9.06, 1.81, 9.21], [-7.24, 1.49, 9.22], [-8.77, 3.62, 9.21], [-9.04, -1.82, 10.98], [-9.06, 1.83, 10.98], [-7.25, 0.0, 12.35], [-7.25, 3.62, 12.35], [-9.06, -1.81, 13.71], [-9.06, 1.81, 13.71], [-9.06, -1.81, 15.48], [-7.25, -1.81, 15.48], [-5.43, 3.62, 15.48], [-9.06, 1.81, 15.48], [-7.25, 1.81, 15.48], [-9.06, 3.62, 15.48], [-9.06, -1.81, 17.25], [-9.06, 1.81, 17.25], [-7.25, 0.0, 18.61], [-7.25, 3.62, 18.61], [-8.91, -1.48, 20.03], [-9.32, 1.62, 19.86], [-9.07, -1.79, 21.77], [-7.22, -1.71, 22.06], [-5.6, 3.59, 21.85], [-9.01, 1.86, 21.57], [-7.24, 1.65, 21.14], [-8.89, 3.69, 21.3], [-9.35, -2.12, 23.53], [-8.63, 2.21, 23.21], [-7.06, 4.05, 24.72], [-10.86, -3.62, 6.56], [-1.82, 5.45, 7.45], [-1.81, 1.79, 7.45], [-1.81, 5.43, 9.21], [-10.87, 2.13, 9.2], [-9.36, 0.0, 9.25], [-1.81, 1.81, 9.21], [-10.87, -2.13, 9.22], [-1.52, 3.62, 9.21], [-1.8, 5.42, 10.98], [-1.81, 1.83, 10.98], [0.0, 0.0, 12.35], [0.0, 3.62, 12.35], [-1.81, 5.43, 13.71], [-1.81, 1.81, 13.71], [-1.81, 5.43, 15.48], [0.0, 5.43, 15.48], [-9.06, 0.0, 15.48], [-1.81, 1.81, 15.48], [0.0, 1.81, 15.48], [-1.81, 3.62, 15.48], [-1.81, 5.43, 17.25], [-1.81, 1.81, 17.25], [0.0, 0.0, 18.61], [0.0, 3.62, 18.61], [-1.67, 5.53, 20.1], [-2.06, 1.74, 20.13], [-1.73, 5.44, 21.87], [-10.79, 2.0, 21.88], [-9.16, 0.03, 22.01], [-1.85, 1.82, 21.88], [-0.03, 1.69, 21.63], [-1.65, 3.63, 21.83], [-1.56, 5.37, 23.7], [-1.75, 1.89, 23.69], [-9.32, 0.56, 24.82], [-3.62, 3.62, 6.56], [-5.44, 1.82, 7.45], [-5.43, 5.41, 7.45], [-5.43, 1.81, 9.21], [-3.62, 2.13, 9.2], [-2.11, 0.0, 9.25], [-5.43, 5.43, 9.21], [-3.62, 5.12, 9.22], [-5.14, 0.0, 9.21], [-5.42, 1.8, 10.98], [-5.44, -1.8, 10.98], [-3.62, 3.62, 12.35], [-3.62, 0.0, 12.35], [-5.43, 1.81, 13.71], [-5.43, 5.43, 13.71], [-5.43, 1.81, 15.48], [-3.62, 1.81, 15.48], [-1.81, 0.0, 15.48], [-5.43, 5.43, 15.48], [-3.62, 5.43, 15.48], [-5.43, 0.0, 15.48], [-5.43, 1.81, 17.25], [-5.43, 5.43, 17.25], [-3.62, 3.62, 18.61], [-3.62, 0.0, 18.61], [-5.11, 1.88, 19.96], [-5.54, 5.31, 20.05], [-5.47, 1.78, 21.67], [-3.69, 1.93, 22.11], [-1.95, -0.0, 22.01], [-5.37, 5.39, 21.8], [-3.55, 5.25, 21.71], [-5.24, -0.06, 21.66], [-6.06, 1.59, 23.31], [-5.05, 5.39, 23.58], [-4.49, 0.64, 24.81], [-9.19, 3.06, 36.65], [-7.01, 1.83, 35.93], [-7.01, 4.25, 35.16], [-9.19, 3.03, 34.32], [-7.01, 1.82, 33.43], [-7.01, 4.22, 32.58], [-9.19, 3.0, 31.72], [-7.01, 1.79, 30.85], [-7.02, 4.19, 29.96], [-9.21, 2.99, 29.14], [-7.01, 1.74, 28.25], [-7.03, 4.19, 27.47], [-9.27, 2.95, 26.56], [-6.96, 1.64, 25.89], [-2.67, -0.57, 36.65], [-0.49, 5.46, 35.93], [-0.49, 0.62, 35.16], [-2.67, -0.59, 34.32], [-0.49, 5.44, 33.43], [-0.49, 0.6, 32.58], [-2.67, -0.62, 31.72], [-0.5, 5.41, 30.83], [-0.49, 0.57, 29.98], [-2.66, -0.66, 29.15], [-0.53, 5.38, 28.25], [-0.49, 0.51, 27.38], [-2.65, -0.66, 26.57], [-0.9, 5.46, 25.58], [-0.49, 3.06, 36.65], [-9.19, -1.79, 35.93], [-9.19, 0.62, 35.16], [-0.49, 3.03, 34.32], [-9.19, -1.81, 33.43], [-9.19, 0.6, 32.58], [-0.49, 3.0, 31.72], [-9.19, -1.84, 30.84], [-9.2, 0.57, 29.97], [-0.51, 2.96, 29.16], [-9.2, -1.88, 28.23], [-9.21, 0.54, 27.52], [-0.49, 2.99, 26.57], [-9.41, -2.06, 25.65], [-7.01, -0.57, 36.65], [-4.84, 5.46, 35.93], [-4.84, 0.62, 35.16], [-7.01, -0.59, 34.32], [-4.84, 5.44, 33.43], [-4.84, 0.6, 32.58], [-7.01, -0.62, 31.72], [-4.84, 5.41, 30.84], [-4.84, 0.57, 29.97], [-7.02, -0.65, 29.15], [-4.84, 5.37, 28.24], [-4.83, 0.53, 27.51], [-7.0, -0.71, 26.52], [-4.72, 5.26, 25.71], [-4.84, 3.06, 36.65], [-2.67, 1.83, 35.93], [-2.67, 4.25, 35.16], [-4.84, 3.03, 34.32], [-2.67, 1.82, 33.43], [-2.67, 4.22, 32.58], [-4.84, 3.0, 31.72], [-2.67, 1.79, 30.83], [-2.67, 4.19, 29.98], [-4.82, 2.99, 29.14], [-2.63, 1.77, 28.25], [-2.68, 4.15, 27.37], [-4.78, 2.97, 26.56], [-2.22, 1.9, 25.61]], "largest_force_eV_per_A": 0.101}, "notes_on_the_results": {"warnings": ["The joined cell has rearranged, moving an atom of Tl in TlAlF₄ by 1.6 Å, and another search could end elsewhere."]}, "run_times": ["structure search with the learned potential PET-MAD and D3 (178 atoms): 757 s on 16 vCPUs (AMD EPYC).", "r²SCAN+rVV10 potentials and edges of a bulk crystal in our DFT code (6 atoms): 4 s on 16 vCPUs (AMD EPYC).", "HSE06 band edges of a bulk crystal in our DFT code (6 atoms): 8 s on 16 vCPUs (Intel Xeon).", "r²SCAN+rVV10 relaxation of a slab in our DFT code, 5 runs (70 to 178 atoms): 43 to 1,159 s each on 16 vCPUs (AMD EPYC, Intel Xeon).", "r²SCAN+rVV10 single point of a slab in our DFT code, 2 runs (178 atoms): 353 to 374 s each on 60 vCPUs (AMD EPYC).", "r²SCAN+rVV10 single point of a slab in our DFT code, 3 runs (70 to 108 atoms): 67 to 155 s each on 16 vCPUs (AMD EPYC, Intel Xeon)."]}